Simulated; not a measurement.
{"series": "On bare wurtzite ZnO(10-10), one Zn atom takes 2 Cl and then one PEt₃ after another", "what_changes": "their number", "about": "These values are gathered from the members' own records, and the series may have further members that aren't given here. A pair of members is compared in the methods that have both. The methods disagree on it if two put it in opposite orders, each by more than any stated margin, and it's otherwise too close to tell if one is within that margin. Signs are counted likewise. A percentage is null where the mean size is within the margin. Agreement between methods doesn't show that they're right.", "quantities": [{"quantity": "the energy to take up the last ligand, in eV", "methods_and_checks": ["A model of a step in thermal atomic layer etching. Materials and reagents are varied systematically, so this pair needn't be a known or workable etch. Each value is the energy of its equation's right side less the left, so a large positive one is a very unfavourable step. What isn't in square brackets is a gas. Each gas is the one written molecule, though some would condense or form dimers, as those of Al and Ga do strongly. Plane-wave PAW DFT, with no zero-point terms. Learned potentials proposed the structures, r²SCAN+rVV10 converged them, and any other method is a single point on those. RPBE has no dispersion term, so can put a state that dispersion binds, as it does a large adsorbed molecule, far too high. This sort of step hasn't been checked against measurements on surfaces. With two or more ligands on the atom, one search alone can miss a far lower form. "], "members": [{"member": "1", "note": "[Zn with 2 Cl, 2 H] + PEt₃ → [Zn with 2 Cl and 1 PEt₃, 2 H]. With 2 Cl, a ligand is mainly bonded to a neighbouring Zn atom. With 2 Cl and 1 PEt₃, the Zn atom has moved 4.6 Å from its site, and is already partly removed. PEt₃ is triethylphosphine. By a learned potential, the surface with 2 Cl and 1 PEt₃ on its Zn atom and 2 H on its O atoms is metastable by about 0.6 eV.", "r²SCAN+rVV10": -1.72, "HSE06-D3(BJ)": -1.79, "rev-vdW-DF2": -1.55, "RPBE": -0.43, "ωB97M-V": -1.65}, {"member": "2", "note": "[Zn with 2 Cl and 1 PEt₃, 2 H] + PEt₃ → [Zn with 2 Cl and 2 PEt₃, 2 H]. With 2 Cl and 1 PEt₃, the Zn atom has moved 4.6 Å from its site, and is already partly removed. With 2 Cl and 2 PEt₃, the Zn atom has moved 7.0 Å from its site, and is already partly removed. With 2 Cl and 2 PEt₃, a ligand is mainly bonded to a neighbouring Zn atom. PEt₃ is triethylphosphine. By a learned potential, the surface with 2 Cl and 1 PEt₃ on its Zn atom and 2 H on its O atoms is metastable by about 0.6 eV.", "r²SCAN+rVV10": -1.35, "HSE06-D3(BJ)": -1.42, "rev-vdW-DF2": -1.13, "RPBE": 0.18, "ωB97M-V": -1.35}], "agreement": {"margin": 0.03, "all methods but RPBE": {"on_each_member's_sign": {"agree": 2, "disagree": 0}, "on_each_pair's_order": {"agree": 1, "disagree": 0}}, "all methods": {"on_each_member's_sign": {"agree": 1, "disagree": 1}, "on_each_pair's_order": {"agree": 1, "disagree": 0}}, "HSE06-D3(BJ) against r²SCAN+rVV10": {"on_each_member's_sign": {"agree": 2, "disagree": 0}, "on_each_pair's_order": {"agree": 1, "disagree": 0}, "mean_difference": -0.07, "mean_absolute_difference_as_percent_of_the_mean_size": 4.6, "mean_absolute_difference_in_changes_between_members_as_percent_of_their_mean_size": 0.0}, "rev-vdW-DF2 against r²SCAN+rVV10": {"on_each_member's_sign": {"agree": 2, "disagree": 0}, "on_each_pair's_order": {"agree": 1, "disagree": 0}, "mean_difference": 0.195, "mean_absolute_difference_as_percent_of_the_mean_size": 12.7, "mean_absolute_difference_in_changes_between_members_as_percent_of_their_mean_size": 13.5}, "ωB97M-V against r²SCAN+rVV10": {"on_each_member's_sign": {"agree": 2, "disagree": 0}, "on_each_pair's_order": {"agree": 1, "disagree": 0}, "mean_difference": 0.035, "mean_absolute_difference_as_percent_of_the_mean_size": 2.3, "mean_absolute_difference_in_changes_between_members_as_percent_of_their_mean_size": 18.9}, "RPBE against r²SCAN+rVV10": {"on_each_member's_sign": {"agree": 1, "disagree": 1}, "on_each_pair's_order": {"agree": 1, "disagree": 0}, "mean_difference": 1.41, "mean_absolute_difference_as_percent_of_the_mean_size": 91.9, "mean_absolute_difference_in_changes_between_members_as_percent_of_their_mean_size": 64.9}}}, {"quantity": "the energy for the atom to leave with its ligands, in eV", "methods_and_checks": ["A model of a step in thermal atomic layer etching. Materials and reagents are varied systematically, so this pair needn't be a known or workable etch. Each value is the energy of its equation's right side less the left, so a large positive one is a very unfavourable step. What isn't in square brackets is a gas. Each gas is the one written molecule, though some would condense or form dimers, as those of Al and Ga do strongly. Plane-wave PAW DFT, with no zero-point terms. Learned potentials proposed the structures, r²SCAN+rVV10 converged them, and any other method is a single point on those. RPBE has no dispersion term, so can put a state that dispersion binds, as it does a large adsorbed molecule, far too high. This sort of step hasn't been checked against measurements on surfaces. With two or more ligands on the atom, one search alone can miss a far lower form. "], "members": [{"member": "1", "note": "[Zn with 2 Cl and 1 PEt₃, 2 H] → [vacancy, 2 H] + ZnCl₂(PEt₃). With 2 Cl and 1 PEt₃, the Zn atom has moved 4.6 Å from its site, and is already partly removed. By a learned potential, the surface with 2 Cl and 1 PEt₃ on its Zn atom and 2 H on its O atoms is metastable by about 0.6 eV.", "r²SCAN+rVV10": 3.55, "HSE06-D3(BJ)": 3.62, "rev-vdW-DF2": 3.0, "RPBE": 1.09, "ωB97M-V": 3.57}, {"member": "2", "note": "[Zn with 2 Cl and 2 PEt₃, 2 H] → [vacancy, 2 H] + ZnCl₂(PEt₃)₂. With 2 Cl and 2 PEt₃, the Zn atom has moved 7.0 Å from its site, and is already partly removed. With 2 Cl and 2 PEt₃, a ligand is mainly bonded to a neighbouring Zn atom. By a learned potential, the surface with 2 Cl and 2 PEt₃ on its Zn atom and 2 H on its O atoms is metastable by about 0.3 eV.", "r²SCAN+rVV10": 3.71, "HSE06-D3(BJ)": 3.87, "rev-vdW-DF2": 3.11, "RPBE": 0.5, "ωB97M-V": 3.8}], "agreement": {"margin": 0.03, "all methods but RPBE": {"on_each_member's_sign": {"agree": 2, "disagree": 0}, "on_each_pair's_order": {"agree": 1, "disagree": 0}}, "all methods": {"on_each_member's_sign": {"agree": 2, "disagree": 0}, "on_each_pair's_order": {"agree": 0, "disagree": 1}}, "HSE06-D3(BJ) against r²SCAN+rVV10": {"on_each_member's_sign": {"agree": 2, "disagree": 0}, "on_each_pair's_order": {"agree": 1, "disagree": 0}, "mean_difference": 0.115, "mean_absolute_difference_as_percent_of_the_mean_size": 3.2, "mean_absolute_difference_in_changes_between_members_as_percent_of_their_mean_size": 56.2}, "rev-vdW-DF2 against r²SCAN+rVV10": {"on_each_member's_sign": {"agree": 2, "disagree": 0}, "on_each_pair's_order": {"agree": 1, "disagree": 0}, "mean_difference": -0.575, "mean_absolute_difference_as_percent_of_the_mean_size": 15.8, "mean_absolute_difference_in_changes_between_members_as_percent_of_their_mean_size": 31.3}, "ωB97M-V against r²SCAN+rVV10": {"on_each_member's_sign": {"agree": 2, "disagree": 0}, "on_each_pair's_order": {"agree": 1, "disagree": 0}, "mean_difference": 0.055, "mean_absolute_difference_as_percent_of_the_mean_size": 1.5, "mean_absolute_difference_in_changes_between_members_as_percent_of_their_mean_size": 43.7}, "RPBE against r²SCAN+rVV10": {"on_each_member's_sign": {"agree": 2, "disagree": 0}, "on_each_pair's_order": {"agree": 0, "disagree": 1}, "mean_difference": -2.83, "mean_absolute_difference_as_percent_of_the_mean_size": 78.1, "mean_absolute_difference_in_changes_between_members_as_percent_of_their_mean_size": 468.7}}}, {"quantity": "the energy of the whole removal from this site, in eV", "methods_and_checks": ["A model of a step in thermal atomic layer etching. Materials and reagents are varied systematically, so this pair needn't be a known or workable etch. Each value is the energy of its equation's right side less the left, so a large positive one is a very unfavourable step. What isn't in square brackets is a gas. Each gas is the one written molecule, though some would condense or form dimers, as those of Al and Ga do strongly. Plane-wave PAW DFT, with no zero-point terms. Learned potentials proposed the structures, r²SCAN+rVV10 converged them, and any other method is a single point on those. RPBE has no dispersion term, so can put a state that dispersion binds, as it does a large adsorbed molecule, far too high. This sort of step hasn't been checked against measurements on surfaces. With two or more ligands on the atom, one search alone can miss a far lower form. "], "members": [{"member": "1", "note": "[surface] + 2 HCl + PEt₃ → [vacancy, 2 H] + ZnCl₂(PEt₃).", "r²SCAN+rVV10": -2.41, "HSE06-D3(BJ)": -2.45, "rev-vdW-DF2": -2.33, "RPBE": -2.4, "ωB97M-V": -2.39}, {"member": "2", "note": "[surface] + 2 HCl + 2 PEt₃ → [vacancy, 2 H] + ZnCl₂(PEt₃)₂.", "r²SCAN+rVV10": -3.6, "HSE06-D3(BJ)": -3.61, "rev-vdW-DF2": -3.35, "RPBE": -2.82, "ωB97M-V": -3.51}], "agreement": {"margin": 0.03, "all methods but RPBE": {"on_each_member's_sign": {"agree": 2, "disagree": 0}, "on_each_pair's_order": {"agree": 1, "disagree": 0}}, "all methods": {"on_each_member's_sign": {"agree": 2, "disagree": 0}, "on_each_pair's_order": {"agree": 1, "disagree": 0}}, "HSE06-D3(BJ) against r²SCAN+rVV10": {"on_each_member's_sign": {"agree": 2, "disagree": 0}, "on_each_pair's_order": {"agree": 1, "disagree": 0}, "mean_difference": -0.025, "mean_absolute_difference_as_percent_of_the_mean_size": 0.8, "mean_absolute_difference_in_changes_between_members_as_percent_of_their_mean_size": 2.5}, "rev-vdW-DF2 against r²SCAN+rVV10": {"on_each_member's_sign": {"agree": 2, "disagree": 0}, "on_each_pair's_order": {"agree": 1, "disagree": 0}, "mean_difference": 0.165, "mean_absolute_difference_as_percent_of_the_mean_size": 5.5, "mean_absolute_difference_in_changes_between_members_as_percent_of_their_mean_size": 14.3}, "ωB97M-V against r²SCAN+rVV10": {"on_each_member's_sign": {"agree": 2, "disagree": 0}, "on_each_pair's_order": {"agree": 1, "disagree": 0}, "mean_difference": 0.055, "mean_absolute_difference_as_percent_of_the_mean_size": 1.8, "mean_absolute_difference_in_changes_between_members_as_percent_of_their_mean_size": 5.9}, "RPBE against r²SCAN+rVV10": {"on_each_member's_sign": {"agree": 2, "disagree": 0}, "on_each_pair's_order": {"agree": 1, "disagree": 0}, "mean_difference": 0.395, "mean_absolute_difference_as_percent_of_the_mean_size": 13.1, "mean_absolute_difference_in_changes_between_members_as_percent_of_their_mean_size": 64.7}}}, {"quantity": "the energy of the whole removal from the bulk crystal, in eV", "methods_and_checks": ["A model of a step in thermal atomic layer etching. Materials and reagents are varied systematically, so this pair needn't be a known or workable etch. Each value is the energy of its equation's right side less the left, so a large positive one is a very unfavourable step. What isn't in square brackets is a gas. Each gas is the one written molecule, though some would condense or form dimers, as those of Al and Ga do strongly. Plane-wave PAW DFT, with no zero-point terms. Learned potentials proposed the structures, r²SCAN+rVV10 converged them, and any other method is a single point on those. RPBE has no dispersion term, so can put a state that dispersion binds, as it does a large adsorbed molecule, far too high. This sort of step hasn't been checked against measurements on surfaces. With two or more ligands on the atom, one search alone can miss a far lower form. "], "members": [{"member": "1", "note": "[Zn's share of the crystal] + 2 HCl + PEt₃ → ZnCl₂(PEt₃) + H₂O.", "r²SCAN+rVV10": -1.17, "HSE06-D3(BJ)": -1.29, "rev-vdW-DF2": -1.22, "RPBE": -1.64, "ωB97M-V": -1.13}, {"member": "2", "note": "[Zn's share of the crystal] + 2 HCl + 2 PEt₃ → ZnCl₂(PEt₃)₂ + H₂O.", "r²SCAN+rVV10": -2.36, "HSE06-D3(BJ)": -2.46, "rev-vdW-DF2": -2.25, "RPBE": -2.06, "ωB97M-V": -2.25}], "agreement": {"margin": 0.03, "all methods but RPBE": {"on_each_member's_sign": {"agree": 2, "disagree": 0}, "on_each_pair's_order": {"agree": 1, "disagree": 0}}, "all methods": {"on_each_member's_sign": {"agree": 2, "disagree": 0}, "on_each_pair's_order": {"agree": 1, "disagree": 0}}, "HSE06-D3(BJ) against r²SCAN+rVV10": {"on_each_member's_sign": {"agree": 2, "disagree": 0}, "on_each_pair's_order": {"agree": 1, "disagree": 0}, "mean_difference": -0.11, "mean_absolute_difference_as_percent_of_the_mean_size": 6.2, "mean_absolute_difference_in_changes_between_members_as_percent_of_their_mean_size": 1.7}, "rev-vdW-DF2 against r²SCAN+rVV10": {"on_each_member's_sign": {"agree": 2, "disagree": 0}, "on_each_pair's_order": {"agree": 1, "disagree": 0}, "mean_difference": 0.03, "mean_absolute_difference_as_percent_of_the_mean_size": 4.5, "mean_absolute_difference_in_changes_between_members_as_percent_of_their_mean_size": 13.4}, "ωB97M-V against r²SCAN+rVV10": {"on_each_member's_sign": {"agree": 2, "disagree": 0}, "on_each_pair's_order": {"agree": 1, "disagree": 0}, "mean_difference": 0.075, "mean_absolute_difference_as_percent_of_the_mean_size": 4.2, "mean_absolute_difference_in_changes_between_members_as_percent_of_their_mean_size": 5.9}, "RPBE against r²SCAN+rVV10": {"on_each_member's_sign": {"agree": 2, "disagree": 0}, "on_each_pair's_order": {"agree": 1, "disagree": 0}, "mean_difference": -0.085, "mean_absolute_difference_as_percent_of_the_mean_size": 21.8, "mean_absolute_difference_in_changes_between_members_as_percent_of_their_mean_size": 64.7}}}]}